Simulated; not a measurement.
{"series": "The size of N on a site of O in crystals with a gap, at the charge +1", "what_changes": "the host", "about": "These values are gathered from the members' own records, and the series may have further members that aren't given here. A pair of members is compared in the methods that have both. The methods disagree on it if two put it in opposite orders, each by more than any stated margin, and it's otherwise too close to tell if one is within that margin. Signs are counted likewise. A percentage is null where the mean size is within the margin. Agreement between methods doesn't show that they're right.", "quantities": [{"quantity": "the relaxation volume with the Fermi level tied to the conduction band's edge, in Å³", "methods_and_checks": ["Plane-wave PAW DFT, from supercells' stresses, with each method on its own lattice. Against measurements, and as a share of their mean size, HSE06 missed the volumes of 12 dopants in Si, Ge, GaAs and diamond by 20% on average, the pressure shifts of 16 levels in Si, Ge, GaAs and InP by 19%, and the traceless dipoles of 6 defects in Si and diamond by 26%, with every clear sign right. Most of those levels' shifts are largely the band's own. No other host was checked, and so no oxide or nitride."], "members": [{"member": "cuprite Cu2O", "HSE06": 2.3, "DD-r²SCAN": 1.9, "r²SCAN": 1.6}, {"member": "orthorhombic Si2N2O", "HSE06": 11.5, "DD-r²SCAN": 12.4, "r²SCAN": 12.1}, {"member": "polar Hf0.5Zr0.5O2 with its cations ordered", "HSE06": 6.6, "DD-r²SCAN": 6.9, "r²SCAN": 7.0}, {"member": "polar orthorhombic HfO2", "HSE06": 6.2, "DD-r²SCAN": 6.4, "r²SCAN": 6.5}, {"member": "rock-salt MgO", "HSE06": 14.8, "DD-r²SCAN": 14.9, "r²SCAN": 14.0}, {"member": "α-Al2O3", "HSE06": 11.9, "DD-r²SCAN": 11.6, "r²SCAN": 11.8}, {"member": "α-quartz", "note": "This volume may depend on the supercell."}, {"member": "β-Ga2O3", "HSE06": 10.9, "DD-r²SCAN": 10.7, "r²SCAN": 10.7}, {"member": "θ-Al2O3", "HSE06": 11.2, "DD-r²SCAN": 11.1, "r²SCAN": 11.1}]}]}